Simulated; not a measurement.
{"formula": "LaPd4Au", "space_group": "Cmmm", "property": "orbital make-up of the electronic states", "method": {"name": "r²SCAN, with Löwdin's projections of the states", "program": "our DFT code", "known_error": "In our tests on 61 crystals, our DFT code and VASP agreed within 0.05 eV on a centre and 1 point on a share nine times in ten, but another choice of orbitals often changes a share by 10 to 60% of itself, and typically moves a centre by 0.1 eV, or by 0.3 for an early metal's d and 0.7 for a metal's p."}, "notes": ["Our DFT code projects the states on free atoms' orbitals, made orthogonal by Löwdin's method, and our own script averages over energy, so counts and shares are approximate.", "A shell's centre is the mean energy of the middle 80% of its filled states, over all its element's atoms, and its marks are the means around their 10% and 90% points. Its count includes its share of the bonds, so a formally empty shell has one too.", "Energies are from the Fermi level, and states are counted down to −12 eV, or −17 for La 5d. A shell may have gaps between its marks, so its centre is a mean and needn't be a level. Weight in a distant band can pull a mark far out, and the centre too.", "Densities of states are of both spins, and are converged to about 5%, except beside narrow peaks and in dips. Those at the Fermi level are averaged over about 0.1 eV, so beside a steep edge they take in its tail.", "The rest of the states lies in shells that aren't named, such as most elements' outer s, or in no orbital, as between the atoms. Most metals' empty p shells aren't projected on, so their neighbours' counts and shares take in part of that weight.", "The d shell of La is wide enough to take in part of the neighbours' states, so its weight in the filled states and at the Fermi level can be too high.", "The f shell of La is empty in the free atom, so its count is mixed in from other states, and its weight in the filled states and at the Fermi level depends much on the projection.", "These states are calculated without spin–orbit coupling, which would split Au 5d."], "structure": {"cell": {"a": 5.357, "b": 9.382, "c": 4.519}, "sites": [["La", "2a", 0, 0, 0], ["Pd", "4f", 0.25, 0.25, 0.5], ["Pd", "4i", 0, 0.3272, 0], ["Au", "2c", 0.5, 0, 0.5]], "relaxed_in": "r²SCAN", "starting_structure": "a guess, made by putting other elements into another crystal's structure, and relaxing or resizing it with learned potentials"}, "values": {"filled_shells": {"La 5d": {"electrons_per_atom": 1.8, "centre_eV": -2.87, "lower_mark_eV": -5.0, "upper_mark_eV": -0.8}, "La 4f": {"electrons_per_atom": 0.2, "centre_eV": -2.14, "lower_mark_eV": -4.3, "upper_mark_eV": -0.6}, "Pd 4d": {"electrons_per_atom": 9.3, "centre_eV": -2.54, "lower_mark_eV": -4.5, "upper_mark_eV": -0.9}, "Au 5d": {"electrons_per_atom": 9.7, "centre_eV": -4.45, "lower_mark_eV": -5.6, "upper_mark_eV": -1.9}}, "states_at_the_fermi_level_per_eV_per_atom": 0.47, "mean_states_per_eV_per_atom_in_ranges_from_the_fermi_level": {"−1.5 to 0 eV": 1.24, "−0.3 to 0 eV": 0.58, "0 to 0.3 eV": 0.36, "0 to 1.5 eV": 0.38}, "shares_at_the_fermi_level_percent": {"Pd 4d": 63, "La 5d": 9, "Au 5d": 4, "La 4f": 1, "the rest": 23}, "states_at_the_fermi_level_per_eV_per_atom_of_its_element": {"La 5d": 0.25, "La 4f": 0.035, "Pd 4d": 0.44, "Au 5d": 0.11}}, "ground_state": {"method": "r²SCAN", "program": "our DFT code", "energy_above_hull_meV_per_atom": 0, "magnetic_order": "none"}, "notes_on_the_results": {"notes": ["Within 1.5 eV of the Fermi level the density of states, per eV and atom and averaged over about 0.1 eV, is highest (2.34) at −1.45 eV. Within 1.5 eV of the Fermi level it is lowest (0.26) at +0.95 eV.", "The remaining notes are on the crystal's structure and ground state.", "An estimate puts this formula's other structure higher. It rests on a stored DFT result in our DFT code's r²SCAN+rVV10, shifted by a fit to the scale of our DFT code's r²SCAN. Only the shift depends on a structure that a learned potential relaxed."]}, "run_times": {"this_property": ["Our DFT code, r²SCAN single point with density of states (6 atoms, 8×8×8 k-mesh, 2,940-point k-mesh for the density of states): 20 s on 16 vCPUs (AMD EPYC)."]}}